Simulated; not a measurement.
{"series": "Ordered monolayers: R = ethyl; bare Ag(111); 5.56 molecules per nm²", "what_changes": "the head", "about": "These values are gathered from the members' own records, and the series may have further members that aren't given here. A pair of members is compared in the methods that have both. The methods disagree on it if two put it in opposite orders, each by more than any stated margin, and it's otherwise too close to tell if one is within that margin. Signs are counted likewise. A percentage is null where the mean size is within the margin. Agreement between methods doesn't show that they're right.", "quantities": [{"quantity": "the energy of the equation, per molecule, in eV", "methods_and_checks": ["Plane-wave PAW DFT in VASP 6.6.1, at 0 K with no vibrations. rev-vdW-DF2 relaxed the structures, and r²SCAN+rVV10, optB88-vdW and BEEF-vdW are single points on those. These calculations missed our marks against measured monolayers, as their changes of work function are off by 69 to 87%, mostly too negative, and their energies are unchecked. A second, harder search of 55 random layers found a packing over 0.1 eV lower for 3 of them, by up to 0.3 eV (16%). It moved their changes of work function, which depend strongly on the packing, by about 0.14 eV (12%) on average, and by up to 1.6 eV."], "members": [{"member": "R–COOH → RCOO* + ½ H₂", "rev-vdW-DF2": -0.4, "r²SCAN+rVV10": -0.63, "optB88-vdW": -0.6, "BEEF-vdW": -0.09}, {"member": "R–SH → RS* + ½ H₂", "rev-vdW-DF2": -0.73, "r²SCAN+rVV10": -0.87, "optB88-vdW": -0.8, "BEEF-vdW": -0.3}], "agreement": {"margin": 0.1, "all methods": {"on_each_member's_sign": {"agree": 1, "disagree": 0, "too_close_to_tell": 1}, "on_each_pair's_order": {"agree": 1, "disagree": 0}}, "r²SCAN+rVV10 against rev-vdW-DF2": {"on_each_member's_sign": {"agree": 2, "disagree": 0}, "on_each_pair's_order": {"agree": 1, "disagree": 0}, "mean_difference": -0.185, "mean_absolute_difference_as_percent_of_the_mean_size": 32.7, "mean_absolute_difference_in_changes_between_members_as_percent_of_their_mean_size": 27.3}, "optB88-vdW against rev-vdW-DF2": {"on_each_member's_sign": {"agree": 2, "disagree": 0}, "on_each_pair's_order": {"agree": 1, "disagree": 0}, "mean_difference": -0.135, "mean_absolute_difference_as_percent_of_the_mean_size": 23.9, "mean_absolute_difference_in_changes_between_members_as_percent_of_their_mean_size": 39.4}, "BEEF-vdW against rev-vdW-DF2": {"on_each_member's_sign": {"agree": 1, "disagree": 0, "too_close_to_tell": 1}, "on_each_pair's_order": {"agree": 1, "disagree": 0}, "mean_difference": 0.37, "mean_absolute_difference_as_percent_of_the_mean_size": 65.5, "mean_absolute_difference_in_changes_between_members_as_percent_of_their_mean_size": 36.4}}}, {"quantity": "the change of work function, in eV", "methods_and_checks": ["Plane-wave PAW DFT in VASP 6.6.1, at 0 K with no vibrations. rev-vdW-DF2 relaxed the structures, and r²SCAN+rVV10, optB88-vdW and BEEF-vdW are single points on those. These calculations missed our marks against measured monolayers, as their changes of work function are off by 69 to 87%, mostly too negative, and their energies are unchecked. A second, harder search of 55 random layers found a packing over 0.1 eV lower for 3 of them, by up to 0.3 eV (16%). It moved their changes of work function, which depend strongly on the packing, by about 0.14 eV (12%) on average, and by up to 1.6 eV."], "members": [{"member": "R–COOH → RCOO* + ½ H₂", "rev-vdW-DF2": -0.27, "r²SCAN+rVV10": -0.15, "optB88-vdW": -0.2, "BEEF-vdW": -0.01}, {"member": "R–SH → RS* + ½ H₂", "rev-vdW-DF2": -0.62, "r²SCAN+rVV10": -0.5, "optB88-vdW": -0.58, "BEEF-vdW": -0.36}], "agreement": {"margin": 0.3, "all methods": {"on_each_member's_sign": {"agree": 1, "disagree": 0, "too_close_to_tell": 1}, "on_each_pair's_order": {"agree": 1, "disagree": 0}}, "r²SCAN+rVV10 against rev-vdW-DF2": {"on_each_member's_sign": {"agree": 1, "disagree": 0, "too_close_to_tell": 1}, "on_each_pair's_order": {"agree": 1, "disagree": 0}, "mean_difference": 0.12, "mean_absolute_difference_as_percent_of_the_mean_size": 27.0, "mean_absolute_difference_in_changes_between_members_as_percent_of_their_mean_size": 0.0}, "optB88-vdW against rev-vdW-DF2": {"on_each_member's_sign": {"agree": 1, "disagree": 0, "too_close_to_tell": 1}, "on_each_pair's_order": {"agree": 1, "disagree": 0}, "mean_difference": 0.055, "mean_absolute_difference_as_percent_of_the_mean_size": 12.4, "mean_absolute_difference_in_changes_between_members_as_percent_of_their_mean_size": 8.6}, "BEEF-vdW against rev-vdW-DF2": {"on_each_member's_sign": {"agree": 1, "disagree": 0, "too_close_to_tell": 1}, "on_each_pair's_order": {"agree": 1, "disagree": 0}, "mean_difference": 0.26, "mean_absolute_difference_as_percent_of_the_mean_size": 58.4, "mean_absolute_difference_in_changes_between_members_as_percent_of_their_mean_size": 0.0}}}]}